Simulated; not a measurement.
{"series": "Pairs of Sc on a site of Hf with a defect on a site of Hf in polar orthorhombic HfO2, at the charge -3", "what_changes": "the partner", "about": "These values are gathered from the members' own records, and the series may have further members that aren't given here. A pair of members is compared in the methods that have both. The methods disagree on it if two put it in opposite orders, each by more than any stated margin, and it's otherwise too close to tell if one is within that margin. Signs are counted likewise. A percentage is null where the mean size is within the margin. Agreement between methods doesn't show that they're right.", "quantities": [{"quantity": "the relaxation volume with the Fermi level tied to the valence band's edge, in Å³", "methods_and_checks": ["Plane-wave PAW DFT, from supercells' stresses, with each method on its own lattice. Against measurements, and as a share of their mean size, HSE06 missed the volumes of 12 dopants in Si, Ge, GaAs and diamond by 20% on average, the pressure shifts of 16 levels in Si, Ge, GaAs and InP by 19%, and the traceless dipoles of 6 defects in Si and diamond by 26%, with every clear sign right. Most of those levels' shifts are largely the band's own. No other host was checked, and so no oxide or nitride."], "members": [{"member": "Mg on a site of Hf", "note": "In the search this pair lay above its separated parts at every Fermi level, so it isn't bound, and would last only while they can't move.", "HSE06": 4.3, "DD-r²SCAN": 4.5, "r²SCAN": 4.4}, {"member": "Si on a site of Hf", "note": "In the search this pair lay above its separated parts at every Fermi level, so it isn't bound, and would last only while they can't move.", "HSE06": 10.3, "DD-r²SCAN": 10.6, "r²SCAN": 10.3}, {"member": "Sr on a site of Hf", "note": "In the search this pair lay above its separated parts at every Fermi level, so it isn't bound, and would last only while they can't move.", "HSE06": 16.6, "DD-r²SCAN": 16.7, "r²SCAN": 16.8}], "agreement": {"margin": 0.7, "all methods": {"on_each_member's_sign": {"agree": 3, "disagree": 0}, "on_each_pair's_order": {"agree": 3, "disagree": 0}}, "DD-r²SCAN against HSE06": {"on_each_member's_sign": {"agree": 3, "disagree": 0}, "on_each_pair's_order": {"agree": 3, "disagree": 0}, "mean_difference": 0.2, "mean_absolute_difference_as_percent_of_the_mean_size": 1.9, "mean_absolute_difference_in_changes_between_members_as_percent_of_their_mean_size": 1.6}, "r²SCAN against HSE06": {"on_each_member's_sign": {"agree": 3, "disagree": 0}, "on_each_pair's_order": {"agree": 3, "disagree": 0}, "mean_difference": 0.1, "mean_absolute_difference_as_percent_of_the_mean_size": 1.0, "mean_absolute_difference_in_changes_between_members_as_percent_of_their_mean_size": 1.6}}}]}